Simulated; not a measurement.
{"title": "Ordered monolayers of R–SO₃H (R = phenyl) on bare α-Al₂O₃(1-102)", "method": "Plane-wave PAW DFT in VASP 6.6.1, at 0 K with no vibrations. rev-vdW-DF2 relaxed the structures, and r²SCAN+rVV10, optB88-vdW and BEEF-vdW are single points on those. The three vdW-DFs use VASP's recommended PAW datasets at 500 eV, and r²SCAN+rVV10 harder ones at 600 eV. The single points have real-space projectors, a dipole correction and on a metal a finer mesh of k-points than the relaxations. Smearing is Gaussian, of 0.15 eV on a metal and otherwise 0.03, and energies are extrapolated to none. At each density, rigid molecules with extended chains were packed from random starts, the learned potential PET-MAD-S with D3 relaxed and varied the best of those, and DFT relaxed the lowest few. The free molecule is the lowest of up to four conformers, with its chain extended. A second search on the potential began from the lowest arrangements of the heads and their protons that it had found with ethyl tails.", "known_errors": "This kind of calculation missed our marks against measured monolayers, each of which was compared at its measured density, or else at the one with the lowest energy per molecule. For 33 layers the change of work function was off by 0.5 to 0.6 eV (69 to 87%, by the functional), mostly too negative, which is about as poor as guessing one value. Only 8 of those were measured from a clean face, and there rev-vdW-DF2 was off by 0.4 eV (56%). The tilts of 22 were off by 23° (109%), mostly too large. The thicknesses of 13 were off by 18%, and the densities of 18 by 19%, both mostly too small. The energies are unchecked. A second, harder search of 55 random layers found a packing over 0.1 eV lower for 3 of them, by up to 0.3 eV (16%). It moved their changes of work function, which depend strongly on the packing, by about 0.14 eV (12%) on average, and by up to 1.6 eV. Finer k-points moved 16 layers' energies by at most 0.02 eV (0.3% on average). The layer is a perfect crystal with at most three molecules in its cell, on a flat face. So small a cell can space the heads unevenly, which overstates a layer's crowding. A real layer has disordered chains, domains and pinholes, and may rebuild the face, as thiolates do on Cu, Ag and Au by binding adatoms. The search started from the stated form of the head, with acidic protons free to move, so another form may be lower. No barrier to forming the layer, or to its falling apart, was calculated. The energies leave out the entropy that a gas loses on binding, and any solvent, so they don't by themselves say which density forms. ", "face": {"name": "bare α-Al₂O₃(1-102)", "made": "The slab was cut from the bulk crystal, with 3 layers of five planes, of which the lowest is held. Its back is bare and relaxed. It keeps the lattice constants of r²SCAN+rVV10, and was relaxed again in each layer's own cell."}, "molecule": {"formula": "C₆H₆O₃S", "smiles": "OS(=O)(=O)c1ccccc1", "R": "phenyl"}, "equation": "R–SO₃H → RSO₃* + H*", "notation": "* marks what is on the face, and a negative energy is downhill from the clean face and the gas. The H* is on one of the face's anions. A tilt is from the face's normal, and the thickness runs from the clean face's highest atom to each molecule's highest, both other than H, and is averaged over the cell's molecules. The change of work function is that of the vacuum level over the face, against that under the slab. It leaves out band bending.", "layers": [{"molecules_per_nm²": 4.11, "area_per_molecule_Å²": 24.3, "molecules_in_the_cell": 2, "k_points": "3×3", "energy_of_the_equation_per_molecule_eV": {"rev-vdW-DF2": -3.62, "r²SCAN+rVV10": -3.98, "optB88-vdW": -3.94, "BEEF-vdW": -3.1}, "energy_per_area_in_rev-vdW-DF2_eV_per_nm²": -14.9, "change_of_work_function_eV": {"rev-vdW-DF2": -1.9, "r²SCAN+rVV10": -1.86, "optB88-vdW": -1.91, "BEEF-vdW": -1.8}, "tilt_of_each_tail_degrees": [38, 38], "thickness_Å": 5.9, "each_molecule's_bonds_to_the_face_Å": ["O–Al 1.91, O–Al 1.92", "O–Al 1.91, O–Al 1.92"], "packings_relaxed_with_the_potential": 474, "DFT's_other_packings_above_it_eV_per_molecule": [0.09, 0.1]}, {"molecules_per_nm²": 2.74, "area_per_molecule_Å²": 36.5, "molecules_in_the_cell": 2, "k_points": "1×3", "energy_of_the_equation_per_molecule_eV": {"rev-vdW-DF2": -3.64, "r²SCAN+rVV10": -3.95, "optB88-vdW": -3.93, "BEEF-vdW": -3.19}, "energy_per_area_in_rev-vdW-DF2_eV_per_nm²": -10.0, "change_of_work_function_eV": {"rev-vdW-DF2": -0.82, "r²SCAN+rVV10": -0.78, "optB88-vdW": -0.82, "BEEF-vdW": -0.74}, "tilt_of_each_tail_degrees": [40, 72], "thickness_Å": 5.0, "each_molecule's_bonds_to_the_face_Å": ["O–Al 1.89, O–Al 1.90", "O–Al 1.92, O–Al 1.92"], "packings_relaxed_with_the_potential": 475, "DFT's_other_packings_above_it_eV_per_molecule": [0.08, 0.18]}], "between_the_densities": {"molecules_per_nm²_with_the_lowest_energy_per_molecule": {"rev-vdW-DF2": 2.74, "r²SCAN+rVV10": 4.11, "optB88-vdW": 4.11, "BEEF-vdW": 2.74}, "one_density_is_within_0.05_eV_of_the_lowest_in_every_method": true, "energy_of_each_added_molecule_eV": {"from 2.74 to 4.11 per nm²": {"rev-vdW-DF2": -3.6, "r²SCAN+rVV10": -4.0, "optB88-vdW": -4.0, "BEEF-vdW": -2.9}}, "note": "An added molecule's energy is a small difference between two layers, which magnifies their errors several times."}, "structure_of_one_layer": {"molecules_per_nm²": 4.11, "cell_Å": [[-1.755, 6.763, 0.0], [-6.614, -2.254, 0.0], [0.0, 0.0, 36.0]], "atoms_Å": ["O -2.24 2.47 1.00 held", "O -1.77 5.12 1.00 held", "Al -3.12 3.95 1.41 held", "Al -6.66 2.96 1.41 held", "O -6.43 1.15 1.92 held", "O -4.76 3.16 1.92 held", "Al -1.30 2.57 2.69 held", "Al -2.21 5.97 2.69 held", "O -2.41 4.01 3.13 held", "O -7.01 3.58 3.13 held", "O -5.31 1.72 4.43", "O -4.89 4.41 4.42", "Al -6.39 3.18 4.82", "Al -3.08 4.31 4.82", "O -2.95 2.60 5.53", "O -1.27 4.60 5.55", "Al -2.01 6.27 6.26", "Al -1.15 2.90 6.26", "O -5.53 3.23 6.60", "O -5.95 0.54 6.63", "O -1.85 3.14 7.98", "O -8.03 3.65 7.96", "Al -2.93 4.61 8.37", "Al -6.22 3.50 8.29", "O -6.12 1.83 9.06", "O -4.47 3.81 9.15", "Al -1.02 3.27 9.80", "Al -1.93 6.53 9.79", "O -2.04 4.71 10.03", "O -6.72 4.36 10.21", "O -6.43 4.72 1.00 held", "O -4.20 0.61 1.00 held", "Al -5.55 -0.55 1.41 held", "Al -2.48 0.70 1.41 held", "O -4.00 5.66 1.92 held", "O -0.57 0.91 1.92 held", "Al -5.48 4.82 2.69 held", "Al -4.64 1.46 2.69 held", "O -4.84 -0.50 3.13 held", "O -2.82 1.32 3.13 held", "O -2.88 6.23 4.43", "O -0.71 2.15 4.42", "Al -2.20 0.93 4.82", "Al -5.51 -0.20 4.82", "O -7.14 4.86 5.54", "O -3.70 0.10 5.55", "Al -4.44 1.76 6.26", "Al -5.34 5.16 6.26", "O -1.34 0.97 6.60", "O -3.52 5.05 6.63", "O -4.28 -1.37 7.98", "O -3.85 1.39 7.96", "Al -5.36 0.10 8.37", "Al -2.04 1.25 8.29", "O -1.94 -0.43 9.06", "O -6.90 -0.70 9.15", "Al -5.20 5.53 9.80", "Al -4.36 2.02 9.79", "O -4.47 0.20 10.03", "O -2.53 2.10 10.21", "O -6.93 0.92 11.59", "S -6.11 1.90 12.36", "O -4.91 2.35 11.59", "O -6.83 3.07 12.83", "C -5.55 0.98 13.76", "C -5.35 -0.40 13.64", "C -4.86 -1.10 14.74", "C -4.57 -0.43 15.93", "C -4.78 0.95 16.03", "C -5.27 1.67 14.94", "H -5.57 -0.91 12.70", "H -4.71 -2.17 14.64", "H -4.18 -0.98 16.78", "H -4.55 1.48 16.96", "H -5.43 2.74 15.00", "O -2.74 -1.33 11.59", "S -1.93 -0.36 12.36", "O -0.73 0.10 11.59", "O -2.65 0.81 12.83", "C -1.36 -1.28 13.76", "C -1.09 -0.59 14.94", "C -0.60 -1.31 16.03", "C -0.39 -2.68 15.93", "C -0.67 -3.35 14.73", "C -1.16 -2.65 13.63", "H -1.26 0.48 15.01", "H -0.38 -0.78 16.97", "H 0.00 -3.24 16.78", "H -0.51 -4.43 14.64", "H -1.38 -3.16 12.69", "H -6.61 3.91 11.09", "H -2.42 1.66 11.09"]}, "run_times": ["rev-vdW-DF2 relaxation of a molecule in VASP, with the learned potential PET-MAD-S choosing the steps (16 atoms): 421 s on 32 vCPUs (Intel Xeon).", "single points of a molecule in VASP, in rev-vdW-DF2, optB88-vdW, BEEF-vdW (16 atoms): 269 s on 32 vCPUs (AMD EPYC).", "single points of a molecule in VASP, in r²SCAN+rVV10 (16 atoms): 225 s on 32 vCPUs (AMD EPYC).", "search over packings with the learned potential PET-MAD-S and D3, 12 runs (84 to 122 atoms): 293 to 1,445 s each on 32 vCPUs (AMD EPYC, Intel Xeon).", "rev-vdW-DF2 relaxation in VASP, with the learned potential PET-MAD-S choosing the steps, 13 runs (60 to 122 atoms): 182 to 788 s each on 32 vCPUs (AMD EPYC, Intel Xeon).", "single points in VASP, in rev-vdW-DF2, optB88-vdW, BEEF-vdW, 4 runs (60 to 122 atoms): 414 to 727 s each on 32 vCPUs (AMD EPYC).", "single points in VASP, in r²SCAN+rVV10, 4 runs (60 to 122 atoms): 574 to 1,318 s each on 32 vCPUs (AMD EPYC, Intel Xeon).", "single points in VASP, in rev-vdW-DF2, with spin, 2 runs (92 to 122 atoms): 530 to 863 s each on 32 vCPUs (AMD EPYC, Intel Xeon)."]}